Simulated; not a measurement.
{"property": "energy of slip along a plane", "host": "ZnO", "host_structure": "wurtzite", "slip": "slip by 1/3[-1 -1 2 3] on (1 1 -2 2)", "series": ["The slip by 1/3[-1 -1 2 3] on (1 1 -2 2) in wurtzite crystals", "Slip in wurtzite ZnO"], "definition": "It's the generalised stacking-fault energy: the excess over the perfect crystal, for each unit of area, as the crystal above a plane slips on that below. Its highest value is the unstable fault energy, and isn't a dislocation's Peierls barrier. On the straight path the atoms and the cell relax only along the normal. No atom relaxes along the vector, and the plane keeps its smallest cell, so a lower route may exist. Where the plane has unlike gaps between its layers of atoms, the curve is for one of them, which the structure shows.", "method": "r²SCAN, with plane waves and PAW, in a leaning periodic cell of 64 atoms with no vacuum, and one slip plane in its 22 Å. The learned potential PET-MAD mapped 187 shifts, up to 2.1 Å to either side of the straight path. It found no route over 4% lower, and r²SCAN's top fell by under 2% when it was shaken and freed sideways. The plane waves faded out smoothly about a cutoff of 540 eV, with Gaussian smearing of 0.05 eV, and energies are taken to zero width. It was relaxed on 5×5×1 k-points, and its energy is on 8×8×1. The DFT code's search for lower electronic states ran on each final structure, and included magnetic ones. HSE06, PBEsol and LDA repeated the highest points as single points on r²SCAN's structures, at 510, 510 and 510 eV. The structures were scaled by 0.999 for PBEsol and 0.986 for LDA, which brings the pure host to that functional's own volume. HSE06 took the coarser mesh, and its energies add r²SCAN's change from that to the finer one. There is no spin–orbit coupling, and no vibration or temperature. Neighbours are listed out to 2.40 Å, or to 1.22 times the nearest one's distance if that is more.", "known_errors": "The energy of slip hasn't been checked against measurements. Cells half as long again moved six curves' tops by 0.3% on average. A search on a wider grid, with about four times the points, found no lower unbroken path for any of 20 curves drawn at random.", "geometry_r2SCAN": {"vector_in_the_printed_cells_ang": [0.0, 6.134, 0.0], "its_length_ang": 6.134, "gap_between_the_atomic_planes_ang": 1.044}, "straight_path": {"highest_energy_mJ_per_m2": {"r2SCAN": 1680, "HSE06": 1666, "PBEsol": 1601, "LDA": 1776}, "agreement": "The methods agree on the sign. They span 175, or 10% of their mean size.", "its_share_of_the_vector": 0.75, "steepest_slope_r2SCAN_GPa": 19.28, "curve_r2SCAN": {"share_of_the_vector": [0.062, 0.125, 0.188, 0.25, 0.312, 0.375, 0.438, 0.5, 0.562, 0.625, 0.688, 0.75, 0.812, 0.875, 0.938], "energy_mJ_per_m2": [372, 824, 1130, 1263, 1171, 874, 621, 857, 1226, 1472, 1631, 1680, 1556, 1162, 479], "restoring_stress_GPa": [13.42, 9.9, 5.96, 0.73, -5.52, -8.94, -1.43, 10.63, 7.93, 5.23, 2.95, -0.69, -6.22, -14.62, -19.27], "expansion_along_the_normal_ang": [0.11, 0.23, 0.31, 0.34, 0.29, 0.2, 0.12, 0.19, 0.33, 0.43, 0.48, 0.5, 0.44, 0.28, 0.11], "gap_on_the_mesh_eV": [1.44, 1.25, 1.22, 1.27, 1.32, 1.45, 1.58, 1.54, 1.3, 1.2, 1.17, 1.23, 1.25, 1.21, 1.38], "shortest_distance_across_the_plane_ang": ["Zn–O 1.84", "Zn–O 1.81", "Zn–O 1.80", "Zn–O 1.81", "Zn–O 1.81", "Zn–O 1.84", "Zn–O 1.96", "Zn–O 1.89", "Zn–O 1.84", "Zn–O 1.81", "Zn–O 1.80", "Zn–O 1.80", "Zn–O 1.80", "Zn–O 1.80", "Zn–O 1.82"]}, "at_the_highest_point_r2SCAN": {"on_the_coarser_mesh_mJ_per_m2": 1680, "nearest_inequivalent_atoms": [{"element": "Zn", "height_ang": -2.06, "neighbours_ang": "1 O at 1.949, 1 O at 1.957, 1 O at 1.990, 1 O at 2.017", "bader_charge_e": 1.28}, {"element": "O", "height_ang": -1.06, "neighbours_ang": "2 Zn at 1.949, 1 Zn at 1.957", "bader_charge_e": -1.29}, {"element": "Zn", "height_ang": -0.9, "neighbours_ang": "1 O at 1.801, 1 O at 1.874, 1 O at 1.949", "bader_charge_e": 1.2}, {"element": "O", "height_ang": 0.9, "neighbours_ang": "1 Zn at 1.801, 1 Zn at 1.876, 1 Zn at 1.953", "bader_charge_e": -1.25}, {"element": "Zn", "height_ang": 1.1, "neighbours_ang": "1 O at 1.946, 2 O at 1.954", "bader_charge_e": 1.29}, {"element": "O", "height_ang": 2.1, "neighbours_ang": "1 Zn at 1.946, 1 Zn at 1.955, 1 Zn at 1.983, 1 Zn at 1.994", "bader_charge_e": -1.28}], "cell_ang": [[5.604, 0.0, 0.0], [0.0, 6.134, 0.0], [0.0, -2.918, 22.494]], "atoms_ang": ["O 0.934 0.822 0.612", "O 1.868 3.889 0.612", "Zn 3.736 4.422 0.938", "Zn 4.670 1.355 0.938", "O 3.736 -0.032 1.993", "O 4.670 3.036 1.993", "Zn 0.934 3.569 2.306", "Zn 1.868 0.501 2.306", "O 0.934 5.250 3.357", "O 1.868 2.182 3.357", "Zn 3.736 2.715 3.696", "Zn 4.670 -0.352 3.696", "O 3.736 4.396 4.752", "O 4.670 1.329 4.752", "Zn 0.934 1.862 5.045", "Zn 1.868 4.929 5.045", "O 0.934 3.543 6.098", "O 1.868 0.476 6.098", "Zn 3.736 1.009 6.465", "Zn 4.670 4.076 6.465", "O 3.736 2.690 7.514", "O 4.670 -0.378 7.514", "Zn 0.934 0.155 7.767", "Zn 1.868 3.222 7.767", "O 0.934 1.836 8.840", "O 1.868 4.903 8.840", "Zn 3.736 -0.698 9.272", "Zn 4.670 2.369 9.272", "O 3.736 0.983 10.274", "O 4.670 4.050 10.274", "Zn 0.934 4.583 10.433", "Zn 1.868 1.516 10.433", "O 0.934 -1.404 12.228", "O 1.868 1.663 12.228", "Zn 3.736 2.196 12.428", "Zn 4.670 -0.871 12.428", "O 3.736 3.877 13.426", "O 4.670 0.810 13.426", "Zn 0.934 1.343 13.823", "Zn 1.868 -1.724 13.823", "O 0.934 3.024 14.889", "O 1.868 -0.043 14.889", "Zn 3.736 0.489 15.157", "Zn 4.670 3.557 15.157", "O 3.736 2.170 16.211", "O 4.670 -0.897 16.211", "Zn 0.934 -0.364 16.569", "Zn 1.868 2.703 16.569", "O 0.934 1.317 17.619", "O 1.868 -1.750 17.619", "Zn 3.736 -1.217 17.917", "Zn 4.670 1.850 17.917", "O 3.736 0.464 18.974", "O 4.670 3.531 18.974", "Zn 0.934 -2.071 19.311", "Zn 1.868 0.997 19.311", "O 0.934 -0.390 20.360", "O 1.868 2.678 20.360", "Zn 3.736 3.211 20.675", "Zn 4.670 0.143 20.675", "O 3.736 -1.243 21.731", "O 4.670 1.824 21.731", "Zn 0.934 2.357 22.055", "Zn 1.868 -0.710 22.055"]}}, "perfect_crystal_r2SCAN": {"space_group": "P6_3mc (186)", "unstrained_cell_to_which_the_indices_refer": {"a_ang": 3.236, "b_ang": 3.236, "c_ang": 5.212, "alpha": 90.0, "beta": 90.0, "gamma": 120.0}, "bulk_modulus_at_fixed_shape_and_sites_GPa": 150, "unstrained_gap_eV": 1.26, "atoms": [{"element": "O", "neighbours_ang": "3 Zn at 1.971, 1 Zn at 1.979", "bader_charge_e": -1.29}, {"element": "Zn", "neighbours_ang": "3 O at 1.971, 1 O at 1.979", "bader_charge_e": 1.29}]}, "run_times": ["r²SCAN relaxation of the perfect crystal, in the DFT code (4 atoms): 13 s on 8 vCPUs (AMD EPYC).", "a search of paths of slip on the learned potential PET-MAD (36 atoms): 83 s on 16 vCPUs (AMD EPYC).", "r²SCAN single points of the perfect crystal, in the DFT code (64 atoms): 306 s on 8 vCPUs (Intel Xeon).", "r²SCAN relaxations and single points along a slip, in the DFT code, 16 runs (64 atoms): 154 to 461 s each on 16 vCPUs (AMD EPYC, AMD EPYC 9755, Intel Xeon, Intel Xeon 6975P-C).", "HSE06 single points on r²SCAN's structures, in the DFT code (64 atoms): 1,035 s on 16 vCPUs (Intel Xeon).", "PBEsol search for the perfect crystal's volume, in the DFT code (4 atoms): 4 s on 8 vCPUs (AMD EPYC).", "PBEsol single points on r²SCAN's structures, in the DFT code (64 atoms): 281 s on 16 vCPUs (Intel Xeon).", "LDA search for the perfect crystal's volume, in the DFT code (4 atoms): 6 s on 8 vCPUs (AMD EPYC).", "LDA single points on r²SCAN's structures, in the DFT code (64 atoms): 212 s on 16 vCPUs (AMD EPYC 9755)."]}